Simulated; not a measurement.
{"series": "Adsorption of H on H-ended Ge", "what_changes": "the face", "about": "These values are gathered from the members' own records, and the series may have further members that aren't given here. A pair of members is compared in the methods that have both. The methods disagree on it if two put it in opposite orders, each by more than any stated margin, and it's otherwise too close to tell if one is within that margin. Signs are counted likewise. A percentage is null where the mean size is within the margin. Agreement between methods doesn't show that they're right.", "quantities": [{"quantity": "adsorption energy, in eV", "methods_and_checks": ["Plane-wave PAW DFT, with one adsorbate in a periodic slab's cell. A learned potential proposed the poses, r²SCAN+rVV10 relaxed the best, and the other functionals took its lowest structure, which they relaxed again on metals and left as it was elsewhere, so another form may be lower in them. Each value is for the lowest structure found in which the adsorbate stays whole, counted from the clean slab and the free adsorbate, and is negative for binding. A member that reacted in every start, or in effect in its lowest structure, is missing. Reactions weren't searched for and no barrier was calculated, so a member with no remark on a lower product may be only metastable too. Members can also differ in their cell, as each one's coverage shows, and unlike surfaces in their slab's thickness and in how fully they're ended."], "members": [{"member": "Ge(100)-(2×1), with one H on each dimer atom", "note": "0.8 per nm²; H bonded to the surface's Ge at 1.54 Å, with 1 Ge–Ge bond of the slab opened; the search also met a lower product of a reaction, at -1.53 eV in r²SCAN+rVV10; its class is unchecked against measurements", "r²SCAN+rVV10": -1.35, "rev-vdW-DF2": -1.43, "RPBE-D3": -1.38, "HSE06-D3": -1.28, "ωB97M-V": -1.37}, {"member": "Ge(110), with one H on each top Ge atom", "note": "0.7 per nm²; H bonded to the surface's Ge at 1.53 Å, with 1 Ge–Ge bond of the slab opened; the search also met a lower product of a reaction, at -1.53 eV in r²SCAN+rVV10; its class is unchecked against measurements", "r²SCAN+rVV10": -1.02, "rev-vdW-DF2": -1.18, "RPBE-D3": -1.11, "HSE06-D3": -0.91, "ωB97M-V": -0.97}, {"member": "Ge(111), with one H on each top Ge atom", "note": "0.8 per nm²; H bonded to the surface's Ge at 1.55 Å, with 1 Ge–Ge bond of the slab opened; the search also met a lower product of a reaction, at -1.51 eV in r²SCAN+rVV10; its class is unchecked against measurements", "r²SCAN+rVV10": -0.84, "rev-vdW-DF2": -0.98, "RPBE-D3": -0.84, "HSE06-D3": -0.74, "ωB97M-V": -0.79}], "agreement": {"margin": 0.05, "all methods": {"on_each_member's_sign": {"agree": 3, "disagree": 0}, "on_each_pair's_order": {"agree": 3, "disagree": 0}}, "rev-vdW-DF2 against r²SCAN+rVV10": {"on_each_member's_sign": {"agree": 3, "disagree": 0}, "on_each_pair's_order": {"agree": 3, "disagree": 0}, "mean_difference": -0.127, "mean_absolute_difference_as_percent_of_the_mean_size": 11.8, "mean_absolute_difference_in_changes_between_members_as_percent_of_their_mean_size": 15.7}, "RPBE-D3 against r²SCAN+rVV10": {"on_each_member's_sign": {"agree": 3, "disagree": 0}, "on_each_pair's_order": {"agree": 3, "disagree": 0}, "mean_difference": -0.04, "mean_absolute_difference_as_percent_of_the_mean_size": 3.7, "mean_absolute_difference_in_changes_between_members_as_percent_of_their_mean_size": 17.6}, "HSE06-D3 against r²SCAN+rVV10": {"on_each_member's_sign": {"agree": 3, "disagree": 0}, "on_each_pair's_order": {"agree": 3, "disagree": 0}, "mean_difference": 0.0933, "mean_absolute_difference_as_percent_of_the_mean_size": 8.7, "mean_absolute_difference_in_changes_between_members_as_percent_of_their_mean_size": 7.8}, "ωB97M-V against r²SCAN+rVV10": {"on_each_member's_sign": {"agree": 3, "disagree": 0}, "on_each_pair's_order": {"agree": 3, "disagree": 0}, "mean_difference": 0.0267, "mean_absolute_difference_as_percent_of_the_mean_size": 3.7, "mean_absolute_difference_in_changes_between_members_as_percent_of_their_mean_size": 13.7}}}]}